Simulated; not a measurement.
{"material": "P6₃/mmc Dy(10-11) on F-43m BAs(110)", "family": "metals on semiconductors and insulators", "design": {"substrate": "BAs", "film": "Dy", "fit": 1}, "method": "One abrupt interface between two stoichiometric slabs in vacuum, at 0 K, with the film strained to the substrate. Indices are on the axes of each space group's standard setting. Each crystal was relaxed beforehand in r²SCAN+rVV10 in VASP. The learned potential PET-MAD ranked its faces and endings, and with D3 chose the arrangement, and but for magnetic metals and some other magnets set the film's thinning and inner displacements and each slab's far face, which DFT holds as they are. r²SCAN+rVV10 in our DFT code (PAW, 480 eV, dipole correction) relaxed up to 6 Å on each side of the interface, and the same atoms of each slab alone, for up to three pairs of endings. The values are those of the pair with the highest work of separation less the cost of its two cuts, which is the potential's less what the bare slabs gain in DFT. Band edges are those of the unstrained bulk crystals in HSE06, plus any spin–orbit shift from r²SCAN in VASP, lined up by the atoms' potentials in each slab's middle, and followed to the interface along any field there.", "check_against_measurements": {"summary": "The barriers were compared with published measurements on 249 pairs, whatever face was measured and with a pair's two barriers related by its measured gap, and were 0.45 eV off for electrons and 0.53 for holes (root mean square), with the largest misses on wide gaps. Their differences between two substrates under one metal beat predicting none, though for electrons only narrowly without the gaps of over 5 eV, but those between two metals on one substrate didn't: they were 0.44 eV off against 0.38, though 70% of those measured at 0.2 eV or more had the right sign. The works were compared with those of 62 pairs, mostly from liquid drops on ceramics or glass and then raised by 28% (the median by which the solid metals' calculated surface energies exceed their liquids' measured surface tensions), and were 0.76 J/m² too high on average, most of all on nitrides, SiC and diamond, and their differences were worse than predicting none (1.04 against 0.54 J/m²). The dipole is unchecked. Where two metals' barriers were calculated to differ by 0.65 eV or more, the measured difference was typically a third of that, so a ranking of metals is the calculation's, and may not hold in real contacts. The 25 electron barriers that were calculated at 0.6 eV or less, with 1.5 eV or more for holes, were 0.5 eV too low on average. About a fifth of the library was added after this comparison: most of its magnets, ordered alloys and semimetals, every crystal of over 24 atoms, and those with Pr, Nd or a noble gas. Eleven electron barriers with those metals, seven of them Cr's, were then 0.77 eV off, or 0.43 without Cr on BN, which was 2.2 eV too low. Three more were stopped unfinished.", "properties": {"electron barrier": {"bar": "missed, with an error in a change of substrate of 0.63 eV, against a bar of 0.40 and 1.31 for predicting no change", "least_change_taken_as_resolved": "0.65 eV"}, "hole barrier": {"bar": "missed, with an error in a change of substrate of 0.80 eV, against a bar of 0.40 and 1.71 for predicting no change", "least_change_taken_as_resolved": "0.8 eV"}}, "failed": {"a barrier's change between two metals on one substrate": "an error of 0.44 eV, against a bar of 0.40 and 0.38 for predicting no change", "work of separation": "an error in a change of 1.04 J/m², against a bar of 0.45 and 0.54 for predicting no change"}}, "known_limit": "Against measurements of liquid metals on crystals with a gap, this method's works of separation did worse than predicting no change. They are those of ideal, clean faces, and can be many times the measured ones, above all on diamond, SiC and nitrides. Where our DFT code holds a lanthanide's 4f shell in the core, it uses pslibrary's PAW files with an added f projector. That projector was set by agreement with VASP, so a repeat in VASP isn't wholly independent. Our DFT code often warns that a k-mesh, which is shifted off Γ, lacks the crystal's symmetry. For 107 bulk crystals with that warning, the HSE06 gaps were within 0.1 eV of VASP's. Its effect on the slabs is untested.", "warnings": ["The 4f electrons of Dy are held in the core, as for a trivalent atom, by pslibrary's PAW files with an added f projector that was set by agreement with VASP.", "Nothing tests how far the two crystals would react in time, or whether this interface could be grown. Other faces, endings or oxygen contents can give very different values."], "caution": "Some of these results are doubtful; see the notes after them.", "substrate": {"formula": "BAs", "space_group": "F-43m", "lattice_lengths_A": [4.78, 4.78, 4.78], "face": "(110)", "cells_in_the_ending": 1, "outer_planes_before_relaxing": "BAs, BAs at 1.7 Å", "on_the_relaxed_bare_face": "each element's outermost atom lies at a depth of 0.0 Å for As and 0.5 Å for B", "hse06_gap_eV": 1.75, "r2scan_rvv10_gap_without_spin_orbit_coupling_eV": 1.34, "spin_orbit_coupling_included": true, "bare_ionisation_energy_eV": 5.45, "bare_electron_affinity_eV": 3.69}, "film": {"formula": "Dy", "space_group": "P6_3/mmc", "lattice_lengths_A": [3.62, 3.62, 5.563], "face": "(10-11)", "cells_in_the_ending": 1, "outer_planes_before_relaxing": "Dy, Dy at 0.5 Å, Dy at 2.7 Å", "note": "The lattice lengths are the unstrained crystal's, and the bare levels the strained film's.", "bare_work_function_eV": 3.29}, "fit": "5 cells of Dy(10-11) on 7 of BAs(110), with [1-10-1] along [1-11], in 113.1 Å² and 246 atoms; the film is strained by +0.9% and −3.0% in the plane and +0.8% along its normal", "values": {"electron_barrier_eV": 1.31, "hole_barrier_eV": 0.44, "work_of_separation_J_per_m2": 2.94, "shortest_distance_across_A": 2.47, "interface_dipole_eV": -1.72}, "standard_errors": {}, "definitions": {"electron_barrier_eV": "The substrate's conduction edge less the Fermi level.", "hole_barrier_eV": "The Fermi level less the substrate's valence edge.", "work_of_separation_J_per_m2": "The energy to part the interface into two relaxed slabs, with the film still strained.", "shortest_distance_across_A": "The shortest distance between an atom of the substrate and one of the film.", "interface_dipole_eV": "How far joining raises the film's levels against the substrate's, from where a common vacuum level puts them."}, "search": ["the learned potential PET-MAD, with D3's dispersion, relaxed 32 placings, and has a work of separation of 2.89 J/m² for this one", "BAs ends, before relaxing and in one cell of its face, in BAs, BAs at 1.7 Å", "Dy ends, before relaxing and in one cell of its face, in Dy, Dy at 0.5 Å, Dy at 2.7 Å", "the potential has no spin, and was given Y in place of Dy"], "other_endings": [], "bonding": "shortest distance across 2.47 Å (Dy–B, the film's atom first); contacts within 1.17 times their covalent radii and 0.7 Å of both atoms' shortest: Dy–B 14.1 per nm² at 2.47–3.00 Å, Dy–As 16.8 per nm² at 2.72–3.15 Å", "structure": {"cell_A": [[-6.761, 4.78, 0.0], [-10.141, -9.561, 0.0], [0.0, 0.0, 50.4]], "symbols": "B As B As B As B As B As B As B As B As B As B As B As B As B As B As B As B As B As B As B As B As B As B As B As B As B As B As B As B As B As B As B As B As B As B As B As B As B As B As B As B As B As B As B As B As B As B As B As B As B As B As B As B As B As B As B As B As B As B As B As B As B As B As B As B As B As B As B As B As B As B As B As B As B As B As B As B As B As B As B As B As B As B As B As B As B As B As B As B As B As B As B As B As B As B As B As B As B As B As Dy Dy Dy Dy Dy Dy Dy Dy Dy Dy Dy Dy Dy Dy Dy Dy Dy Dy Dy Dy Dy Dy Dy Dy Dy Dy Dy Dy Dy Dy Dy Dy Dy Dy Dy Dy Dy Dy Dy Dy Dy Dy Dy Dy Dy Dy Dy Dy Dy Dy", "substrate_atoms": 196, "positions_from_the_learned_potential_A": [[-11.83, -2.66, 7.95], [-13.52, -3.66, 7.42], [-6.76, -4.79, 9.25], [-11.83, -1.17, 9.27], [-11.83, -2.4, 10.97], [-13.52, -3.59, 10.95], [-13.52, -4.78, 12.64], [-11.83, -1.2, 12.64], [-11.83, -2.39, 14.33], [-13.52, -3.59, 14.33], [-13.52, -4.78, 16.02], [-11.83, -1.2, 16.02], [-11.83, -2.39, 17.71], [-13.52, -3.59, 17.71], [-6.76, -4.78, 19.4], [-11.83, -1.2, 19.4], [-11.83, -2.39, 21.09], [-13.52, -3.59, 21.09], [-13.52, -4.78, 22.78], [-11.83, -1.2, 22.78], [-11.83, -2.39, 24.47], [-13.52, -3.59, 24.47], [-13.54, -4.78, 26.15], [-11.81, -1.17, 26.11], [-11.82, -2.39, 27.73], [-13.54, -3.51, 27.79], [-13.51, -4.51, 29.53], [-11.78, -1.28, 29.44], [-8.45, -2.66, 7.95], [-10.14, -3.66, 7.42], [-10.14, -0.0, 9.25], [-8.45, -1.17, 9.27], [-8.45, -2.4, 10.97], [-10.14, -3.59, 10.95], [-10.14, -4.78, 12.64], [-8.45, -1.2, 12.64], [-8.45, -2.39, 14.33], [-10.14, -3.59, 14.33], [-10.14, -4.78, 16.02], [-8.45, -1.2, 16.02], [-8.45, -2.39, 17.71], [-10.14, -3.59, 17.71], [-10.14, -0.0, 19.4], [-8.45, -1.2, 19.4], [-8.45, -2.39, 21.09], [-10.14, -3.59, 21.09], [-10.14, -4.78, 22.78], [-8.45, -1.2, 22.78], [-8.45, -2.39, 24.47], [-10.14, -3.59, 24.47], [-10.16, -4.8, 26.13], [-8.43, -1.21, 26.14], [-8.43, -2.45, 27.78], [-10.15, -3.6, 27.82], [-10.2, -4.77, 29.5], [-8.48, -1.35, 29.5], [-8.45, 2.12, 7.95], [-10.14, 1.12, 7.42], [-3.38, -0.0, 9.25], [-1.69, -1.17, 9.27], [-8.45, 2.38, 10.97], [-10.14, 1.19, 10.95], [-10.14, 0.0, 12.64], [-1.69, -1.2, 12.64], [-8.45, 2.39, 14.33], [-10.14, 1.2, 14.33], [-10.14, 0.0, 16.02], [-1.69, -1.2, 16.02], [-8.45, 2.39, 17.71], [-10.14, 1.2, 17.71], [-3.38, -0.0, 19.4], [-1.69, -1.2, 19.4], [-8.45, 2.39, 21.09], [-10.14, 1.2, 21.09], [-10.14, 0.0, 22.78], [-1.69, -1.2, 22.78], [-8.45, 2.39, 24.47], [-10.14, 1.2, 24.47], [-10.11, -0.01, 26.14], [-1.68, -1.21, 26.19], [-8.43, 2.35, 27.9], [-10.11, 1.15, 27.86], [-10.12, -0.06, 29.51], [-1.63, -1.15, 29.6], [-5.07, -2.66, 7.95], [-6.76, -3.66, 7.42], [-6.76, -0.0, 9.25], [-5.07, -1.17, 9.27], [-5.07, -2.4, 10.97], [-6.76, -3.59, 10.95], [-6.76, -4.78, 12.64], [-5.07, -1.2, 12.64], [-5.07, -2.39, 14.33], [-6.76, -3.59, 14.33], [-6.76, -4.78, 16.02], [-5.07, -1.2, 16.02], [-5.07, -2.39, 17.71], [-6.76, -3.59, 17.71], [-6.76, -0.0, 19.4], [-5.07, -1.2, 19.4], [-5.07, -2.39, 21.09], [-6.76, -3.59, 21.09], [-6.76, -4.78, 22.78], [-5.07, -1.2, 22.78], [-5.07, -2.39, 24.47], [-6.76, -3.59, 24.47], [-6.76, -4.79, 26.15], [-5.06, -1.22, 26.17], [-5.04, -2.46, 27.81], [-6.73, -3.64, 27.87], [-6.75, -4.77, 29.61], [-5.02, -1.4, 29.59], [-5.07, 2.12, 7.95], [-6.76, 1.12, 7.42], [-6.76, 4.78, 9.25], [-15.21, -5.95, 9.27], [-5.07, 2.38, 10.97], [-6.76, 1.19, 10.95], [-6.76, 0.0, 12.64], [-5.07, 3.59, 12.64], [-5.07, 2.39, 14.33], [-6.76, 1.2, 14.33], [-6.76, 0.0, 16.02], [-15.21, -5.98, 16.02], [-5.07, 2.39, 17.71], [-6.76, 1.2, 17.71], [-16.9, -4.78, 19.4], [-15.21, -5.98, 19.4], [-5.07, 2.39, 21.09], [-6.76, 1.2, 21.09], [-6.76, 0.0, 22.78], [-15.21, -5.98, 22.78], [-5.07, 2.39, 24.47], [-6.76, 1.2, 24.47], [-6.74, -0.02, 26.17], [-5.09, 3.58, 26.18], [-5.08, 2.41, 27.92], [-6.74, 1.15, 27.92], [-6.73, -0.17, 29.58], [-15.2, -5.74, 29.56], [-11.83, -7.44, 7.95], [-3.38, 1.12, 7.42], [-13.52, -4.79, 9.25], [-11.83, -5.95, 9.27], [-11.83, -7.18, 10.97], [-3.38, 1.19, 10.95], [-3.38, 0.0, 12.64], [-11.83, -5.98, 12.64], [-11.83, -7.17, 14.33], [-3.38, 1.2, 14.33], [-3.38, 0.0, 16.02], [-11.83, -5.98, 16.02], [-11.83, -7.17, 17.71], [-3.38, 1.2, 17.71], [-13.52, -4.78, 19.4], [-11.83, -5.98, 19.4], [-11.83, -7.17, 21.09], [-3.38, 1.2, 21.09], [-3.38, 0.0, 22.78], [-11.83, -5.98, 22.78], [-11.83, -7.17, 24.47], [-3.38, 1.2, 24.47], [-3.39, -0.02, 26.18], [-11.86, -5.97, 26.13], [-11.88, -7.15, 27.81], [-3.4, 1.19, 27.9], [-3.35, -0.05, 29.57], [-11.94, -5.87, 29.42], [-8.45, -7.44, 7.95], [-10.14, -8.44, 7.42], [-10.14, -4.79, 9.25], [-8.45, -5.95, 9.27], [-8.45, -7.18, 10.97], [-10.14, -8.37, 10.95], [0.0, 0.0, 12.64], [-8.45, -5.98, 12.64], [-8.45, -7.17, 14.33], [-10.14, -8.37, 14.33], [0.0, 0.0, 16.02], [-8.45, -5.98, 16.02], [-8.45, -7.17, 17.71], [-10.14, -8.37, 17.71], [-10.14, -4.78, 19.4], [-8.45, -5.98, 19.4], [-8.45, -7.17, 21.09], [-10.14, -8.37, 21.09], [0.0, 0.0, 22.78], [-8.45, -5.98, 22.78], [-8.45, -7.17, 24.47], [-10.14, -8.37, 24.47], [-0.01, -0.0, 26.18], [-8.46, -5.96, 26.11], [-8.47, -7.13, 27.76], [-10.17, -8.3, 27.85], [-10.16, -9.34, 29.59], [-8.51, -5.91, 29.42], [-8.49, -2.4, 42.98], [-9.37, 0.93, 42.55], [-10.56, -1.44, 40.34], [-4.71, -2.89, 39.88], [-9.28, 0.52, 37.49], [-10.18, -2.83, 37.05], [-4.67, -3.17, 34.78], [-9.01, -0.89, 34.24], [-10.16, -3.0, 31.43], [-4.85, -4.28, 31.6], [-11.87, -3.36, 42.98], [-5.99, -4.81, 42.55], [-13.94, -2.39, 40.34], [-8.09, -3.84, 39.88], [-5.9, -5.21, 37.49], [-13.56, -3.78, 37.05], [-7.93, -4.3, 34.33], [-12.18, -1.9, 34.37], [-13.33, -5.37, 31.92], [-13.66, -2.17, 31.39], [-15.25, -4.32, 42.98], [-9.37, -5.76, 42.55], [-10.56, -8.13, 40.34], [-11.47, -4.8, 39.88], [-9.28, -6.17, 37.49], [-10.18, -9.52, 37.05], [-11.25, -5.15, 34.64], [-8.78, -7.76, 34.33], [-6.65, 4.16, 32.0], [-10.33, -6.98, 31.35], [-1.73, -0.49, 42.98], [-12.75, -6.72, 42.55], [-3.8, 0.48, 40.34], [-14.85, -5.75, 39.88], [-12.66, -7.13, 37.49], [-3.42, -0.92, 37.05], [-14.77, -6.19, 34.83], [-2.1, 1.16, 34.23], [-3.32, -1.07, 32.04], [-5.06, 1.3, 30.88], [-5.11, -1.45, 42.98], [-5.99, 1.88, 42.55], [-7.18, -0.48, 40.34], [-8.09, 2.85, 39.88], [-5.9, 1.48, 37.49], [-6.8, -1.87, 37.05], [-8.07, 2.46, 34.65], [-5.58, 0.15, 34.32], [-6.83, -1.81, 31.81], [-8.4, 1.08, 31.11]], "relaxed_positions_A": [[-11.83, -2.66, 7.95], [-13.52, -3.66, 7.42], [-6.76, -4.79, 9.25], [-11.83, -1.17, 9.27], [-11.83, -2.4, 10.97], [-13.52, -3.59, 10.95], [-13.52, -4.78, 12.64], [-11.83, -1.2, 12.64], [-11.83, -2.39, 14.33], [-13.52, -3.59, 14.33], [-13.52, -4.78, 16.02], [-11.83, -1.2, 16.02], [-11.83, -2.39, 17.71], [-13.52, -3.59, 17.71], [-6.76, -4.78, 19.4], [-11.83, -1.2, 19.4], [-11.83, -2.39, 21.09], [-13.52, -3.59, 21.09], [-13.52, -4.78, 22.78], [-11.83, -1.2, 22.78], [-11.83, -2.39, 24.47], [-13.52, -3.59, 24.47], [-13.54, -4.78, 26.16], [-11.81, -1.17, 26.12], [-11.8, -2.4, 27.73], [-13.53, -3.5, 27.8], [-13.49, -4.46, 29.59], [-11.74, -1.33, 29.47], [-8.45, -2.66, 7.95], [-10.14, -3.66, 7.42], [-10.14, -0.0, 9.25], [-8.45, -1.17, 9.27], [-8.45, -2.4, 10.97], [-10.14, -3.59, 10.95], [-10.14, -4.78, 12.64], [-8.45, -1.2, 12.64], [-8.45, -2.39, 14.33], [-10.14, -3.59, 14.33], [-10.14, -4.78, 16.02], [-8.45, -1.2, 16.02], [-8.45, -2.39, 17.71], [-10.14, -3.59, 17.71], [-10.14, 0.0, 19.4], [-8.45, -1.2, 19.4], [-8.45, -2.39, 21.09], [-10.14, -3.59, 21.09], [-10.14, -4.78, 22.78], [-8.45, -1.2, 22.78], [-8.45, -2.39, 24.47], [-10.14, -3.59, 24.47], [-10.15, -4.79, 26.14], [-8.43, -1.21, 26.16], [-8.43, -2.45, 27.8], [-10.14, -3.61, 27.83], [-10.17, -4.73, 29.57], [-8.49, -1.37, 29.56], [-8.45, 2.12, 7.95], [-10.14, 1.12, 7.42], [-3.38, -0.0, 9.25], [-1.69, -1.17, 9.27], [-8.45, 2.38, 10.97], [-10.14, 1.19, 10.95], [-10.14, 0.0, 12.64], [-1.69, -1.2, 12.64], [-8.45, 2.39, 14.33], [-10.14, 1.2, 14.33], [-10.14, 0.0, 16.02], [-1.69, -1.2, 16.02], [-8.45, 2.39, 17.71], [-10.14, 1.2, 17.71], [-3.38, 0.0, 19.4], [-1.69, -1.2, 19.4], [-8.45, 2.39, 21.09], [-10.14, 1.2, 21.09], [-10.14, 0.0, 22.78], [-1.69, -1.2, 22.78], [-8.45, 2.39, 24.47], [-10.14, 1.2, 24.47], [-10.11, -0.0, 26.15], [-1.69, -1.2, 26.19], [-8.43, 2.38, 27.9], [-10.12, 1.16, 27.87], [-10.13, -0.05, 29.54], [-1.63, -1.14, 29.59], [-5.07, -2.66, 7.95], [-6.76, -3.66, 7.42], [-6.76, -0.0, 9.25], [-5.07, -1.17, 9.27], [-5.07, -2.4, 10.97], [-6.76, -3.59, 10.95], [-6.76, -4.78, 12.64], [-5.07, -1.2, 12.64], [-5.07, -2.39, 14.33], [-6.76, -3.59, 14.33], [-6.76, -4.78, 16.02], [-5.07, -1.2, 16.02], [-5.07, -2.39, 17.71], [-6.76, -3.59, 17.71], [-6.76, 0.0, 19.4], [-5.07, -1.2, 19.4], [-5.07, -2.39, 21.09], [-6.76, -3.59, 21.09], [-6.76, -4.78, 22.78], [-5.07, -1.2, 22.78], [-5.07, -2.39, 24.47], [-6.76, -3.59, 24.47], [-6.76, -4.79, 26.15], [-5.06, -1.21, 26.18], [-5.05, -2.45, 27.83], [-6.74, -3.64, 27.89], [-6.74, -4.81, 29.63], [-5.05, -1.41, 29.61], [-5.07, 2.12, 7.95], [-6.76, 1.12, 7.42], [-6.76, 4.78, 9.25], [-15.21, -5.95, 9.27], [-5.07, 2.38, 10.97], [-6.76, 1.19, 10.95], [-6.76, 0.0, 12.64], [-5.07, 3.59, 12.64], [-5.07, 2.39, 14.33], [-6.76, 1.2, 14.33], [-6.76, 0.0, 16.02], [-15.21, -5.98, 16.02], [-5.07, 2.39, 17.71], [-6.76, 1.2, 17.71], [-16.9, -4.78, 19.4], [-15.21, -5.98, 19.4], [-5.07, 2.39, 21.09], [-6.76, 1.2, 21.09], [-6.76, 0.0, 22.78], [-15.21, -5.98, 22.78], [-5.07, 2.39, 24.47], [-6.76, 1.2, 24.47], [-6.74, -0.01, 26.18], [-5.08, 3.58, 26.2], [-5.07, 2.43, 27.95], [-6.75, 1.16, 27.93], [-6.77, -0.17, 29.6], [-15.19, -5.68, 29.57], [-11.83, -7.44, 7.95], [-3.38, 1.12, 7.42], [-13.52, -4.79, 9.25], [-11.83, -5.95, 9.27], [-11.83, -7.18, 10.97], [-3.38, 1.19, 10.95], [-3.38, 0.0, 12.64], [-11.83, -5.98, 12.64], [-11.83, -7.17, 14.33], [-3.38, 1.2, 14.33], [-3.38, 0.0, 16.02], [-11.83, -5.98, 16.02], [-11.83, -7.17, 17.71], [-3.38, 1.2, 17.71], [-13.52, -4.78, 19.4], [-11.83, -5.98, 19.4], [-11.83, -7.17, 21.09], [-3.38, 1.2, 21.09], [-3.38, 0.0, 22.78], [-11.83, -5.98, 22.78], [-11.83, -7.17, 24.47], [-3.38, 1.2, 24.47], [-3.39, -0.0, 26.19], [-11.86, -5.97, 26.14], [-11.88, -7.13, 27.83], [-3.39, 1.19, 27.91], [-3.35, -0.04, 29.6], [-11.94, -5.84, 29.44], [-8.45, -7.44, 7.95], [-10.14, -8.44, 7.42], [-10.14, -4.79, 9.25], [-8.45, -5.95, 9.27], [-8.45, -7.18, 10.97], [-10.14, -8.37, 10.95], [0.0, 0.0, 12.64], [-8.45, -5.98, 12.64], [-8.45, -7.17, 14.33], [-10.14, -8.37, 14.33], [0.0, 0.0, 16.02], [-8.45, -5.98, 16.02], [-8.45, -7.17, 17.71], [-10.14, -8.37, 17.71], [-10.14, -4.78, 19.4], [-8.45, -5.98, 19.4], [-8.45, -7.17, 21.09], [-10.14, -8.37, 21.09], [0.0, 0.0, 22.78], [-8.45, -5.98, 22.78], [-8.45, -7.17, 24.47], [-10.14, -8.37, 24.47], [-0.01, 0.01, 26.19], [-8.46, -5.96, 26.11], [-8.46, -7.12, 27.76], [-10.17, -8.29, 27.86], [-10.16, -9.31, 29.63], [-8.49, -5.92, 29.42], [-8.41, -2.44, 42.87], [-9.29, 0.89, 42.44], [-10.48, -1.47, 40.23], [-4.63, -2.92, 39.77], [-9.2, 0.49, 37.38], [-10.1, -2.86, 36.95], [-4.59, -3.16, 34.69], [-8.98, -0.92, 34.28], [-10.11, -3.04, 31.55], [-4.97, -4.18, 31.51], [-11.79, -3.4, 42.87], [-5.91, -4.85, 42.44], [-13.86, -2.43, 40.23], [-8.01, -3.88, 39.77], [-5.82, -5.25, 37.38], [-13.48, -3.82, 36.95], [-7.85, -4.29, 34.32], [-12.19, -1.91, 34.38], [-13.35, -5.43, 31.95], [-13.63, -2.2, 31.39], [-15.17, -4.35, 42.87], [-9.29, -5.8, 42.44], [-10.48, -8.16, 40.23], [-11.39, -4.83, 39.77], [-9.2, -6.21, 37.38], [-10.1, -9.56, 36.95], [-11.2, -5.13, 34.58], [-8.77, -7.74, 34.32], [-6.67, 4.17, 32.04], [-10.32, -7.01, 31.29], [-1.65, -0.53, 42.87], [-12.67, -6.76, 42.44], [-3.72, 0.44, 40.23], [-14.77, -5.79, 39.77], [-12.58, -7.16, 37.38], [-3.34, -0.95, 36.95], [-14.74, -6.17, 34.81], [-2.04, 1.17, 34.31], [-3.31, -1.0, 32.05], [-5.06, 1.32, 30.75], [-5.03, -1.48, 42.87], [-5.91, 1.85, 42.44], [-7.1, -0.52, 40.23], [-8.01, 2.81, 39.77], [-5.82, 1.44, 37.38], [-6.72, -1.91, 36.95], [-8.01, 2.38, 34.58], [-5.48, 0.21, 34.31], [-6.8, -1.62, 31.93], [-8.46, 1.11, 31.11]], "largest_force_eV_per_A": 0.019}, "notes_on_the_results": {"warnings": ["The joined cell has rearranged, moving an atom of Dy in Dy by 1.5 Å, and another search could end elsewhere."]}, "run_times": ["structure search with the learned potential PET-MAD and D3 (246 atoms): 801 s on 16 vCPUs (AMD EPYC).", "r²SCAN+rVV10 potentials and edges of a bulk crystal in our DFT code (2 atoms): 4 s on 16 vCPUs (AMD EPYC).", "HSE06 band edges of a bulk crystal in our DFT code (2 atoms): 8 s on 16 vCPUs (Intel Xeon).", "r²SCAN+rVV10 relaxation of a slab in our DFT code, 3 runs (50 to 246 atoms): 88 to 1,869 s each on 16 vCPUs (AMD EPYC, Intel Xeon).", "r²SCAN+rVV10 single point of a slab in our DFT code, 3 runs (50 to 246 atoms): 67 to 613 s each on 16 vCPUs (AMD EPYC)."]}